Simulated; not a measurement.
{"material": "I-42m Cu₂CdGeSe₄(001) on P4mm PbTiO₃(100)", "family": "junctions of semiconductors and insulators", "design": {"substrate": "PbTiO3", "film": "Cu2CdGeSe4", "fit": 1}, "method": "One abrupt interface between two stoichiometric slabs in vacuum, at 0 K, with the film strained to the substrate. Indices are on the axes of each space group's standard setting. Each crystal was relaxed beforehand in r²SCAN+rVV10 in VASP. The learned potential PET-MAD ranked its faces and endings, and with D3 chose the arrangement, and but for magnetic metals and some other magnets set the film's thinning and inner displacements and each slab's far face, which DFT holds as they are. r²SCAN+rVV10 in our DFT code (PAW, 480 eV, dipole correction) relaxed up to 6 Å on each side of the interface, and the same atoms of each slab alone, for up to three pairs of endings. The values are those of the pair with the highest work of separation less the cost of its two cuts, which is the potential's less what the bare slabs gain in DFT. Band edges are those of the unstrained bulk crystals in HSE06, plus any spin–orbit shift from r²SCAN in VASP, lined up by the atoms' potentials in each slab's middle, and followed to the interface along any field there.", "check_against_measurements": {"summary": "The valence offsets were compared with published measurements on 103 pairs, whatever face was measured, and the conduction offsets on 40, many of them derived from measured gaps. They were 0.91 and 0.93 eV off (root mean square). Half of the valence offsets were within 0.38 eV, but 19 missed by over 1 eV, and the worst by 3.9 eV. Sorted afterwards, those with a face that is said to be made neutral by a partly filled plane, or with a warning of a field, did no better than predicting no change, and those with a gap of over 6 eV were about 1.2 eV off. The work and the dipole are unchecked. About a fifth of the library was added after this comparison: most of its magnets, ordered alloys and semimetals, every crystal of over 24 atoms, and those with Pr, Nd or a noble gas.", "properties": {"valence offset": {"bar": "missed, with a mean error in a change of 0.92 eV, against a bar of 0.35 and 1.76 for predicting no change", "least_change_taken_as_resolved": "0.95 eV"}, "conduction offset": {"bar": "missed, with a mean error in a change of 0.70 eV, against a bar of 0.35 and 1.42 for predicting no change", "least_change_taken_as_resolved": "0.95 eV"}}}, "warnings": ["Nothing tests how far the two crystals would react in time, or whether this interface could be grown. Other faces, endings or oxygen contents can give very different values."], "caution": "Some of these results are doubtful; see the notes after them.", "substrate": {"formula": "PbTiO3", "space_group": "P4mm", "lattice_lengths_A": [3.895, 3.895, 4.133], "face": "(100)", "cells_in_the_ending": 1, "outer_planes_before_relaxing": "TiO₂, PbO at 1.9 Å", "on_the_relaxed_bare_face": "each element's outermost atom lies at a depth of 0.0 Å for O, 0.2 Å for Ti and 1.8 Å for Pb", "hse06_gap_eV": 2.86, "r2scan_rvv10_gap_without_spin_orbit_coupling_eV": 2.0, "spin_orbit_coupling_included": true, "bare_ionisation_energy_eV": 6.12, "bare_electron_affinity_eV": 3.26}, "film": {"formula": "Cu2CdGeSe4", "space_group": "I-42m", "lattice_lengths_A": [5.754, 5.754, 11.037], "face": "(001)", "cells_in_the_ending": 1, "outer_planes_before_relaxing": "Cu, Se₂ at 1.3 Å, CdGe at 2.8 Å (the cut goes through a plane of Cu₂, and leaves it partly filled, with Cu)", "on_the_relaxed_bare_face": "each element's outermost atom lies at a depth of 0.0 Å for Cu, 0.1 Å for Se, 1.6 Å for Ge and 1.7 Å for Cd", "note": "The lattice lengths are the unstrained crystal's, and the bare levels the strained film's.", "hse06_gap_eV": 0.83, "r2scan_rvv10_gap_without_spin_orbit_coupling_eV": 0.17, "spin_orbit_coupling_included": true, "bare_ionisation_energy_eV": 5.33, "bare_electron_affinity_eV": 4.5}, "fit": "1 cell of Cu₂CdGeSe₄(001) on 2 of PbTiO₃(100), with [100] along [011], in 32.2 Å² and 82 atoms; the film is strained by +1.6% and −4.3% in the plane and +1.9% along its normal", "values": {"valence_offset_eV": 0.83, "conduction_offset_eV": -1.2, "work_of_separation_J_per_m2": 0.77, "shortest_distance_across_A": 1.94, "interface_dipole_eV": 0.04, "alignment": "straddling (type I), with the lower conduction edge in Cu₂CdGeSe₄ and the higher valence edge in Cu₂CdGeSe₄"}, "standard_errors": {}, "definitions": {"valence_offset_eV": "The film's valence edge less the substrate's.", "conduction_offset_eV": "The film's conduction edge less the substrate's.", "work_of_separation_J_per_m2": "The energy to part the interface into two relaxed slabs, with the film still strained.", "shortest_distance_across_A": "The shortest distance between an atom of the substrate and one of the film.", "interface_dipole_eV": "How far joining raises the film's levels against the substrate's, from where a common vacuum level puts them."}, "search": ["the learned potential PET-MAD, with D3's dispersion, relaxed 32 placings of 2 pairs of endings, and has a work of separation of 0.77 J/m² for this one", "PbTiO₃ ends, before relaxing and in one cell of its face, in TiO₂, PbO at 1.9 Å", "Cu₂CdGeSe₄ ends, before relaxing and in one cell of its face, in Cu, Se₂ at 1.3 Å, CdGe at 2.8 Å (the cut goes through a plane of Cu₂, and leaves it partly filled, with Cu)"], "other_endings": ["in the same DFT with PbTiO₃ ending in PbO, TiO₂ at 1.9 Å, which ranks 0.20 J/m² behind: valence offset +1.02 eV, conduction offset −1.01 eV, dipole +1.17 eV and work of separation 0.57 J/m², with a bare ionisation energy of 5.18 eV for PbTiO₃ and Cu–O nearest across (its joined cell's furthest atom, of Cu, moved 0.34 Å)"], "bonding": "shortest distance across 1.94 Å (Cu–O, the film's atom first); contacts within 1.17 times their covalent radii and 0.7 Å of both atoms' shortest: Cu–O 3.1 per nm² at 1.94 Å, Se–Ti 6.2 per nm² at 2.86–2.87 Å", "structure": {"cell_A": [[3.895, 4.133, 0.0], [-3.895, 4.133, 0.0], [0.0, 0.0, 53.76]], "symbols": "Pb O Ti O O Pb O Ti O O Pb O Ti O O Pb O Ti O O Pb O Ti O O Pb O Ti O O Pb O Ti O O Pb O Ti O O Pb O Ti O O Pb O Ti O O Cu Se Se Cd Ge Se Se Cu Cu Se Se Cd Ge Se Se Cu Cu Se Se Cd Ge Se Se Cu Cu Se Se Cd Ge Se Se Cu", "substrate_atoms": 50, "positions_from_the_learned_potential_A": [[0.01, 8.09, 6.83], [1.95, 2.58, 6.82], [1.95, 2.21, 8.67], [-1.95, 4.57, 8.68], [-0.0, 2.58, 8.7], [0.01, 8.25, 10.7], [1.94, 2.56, 10.67], [1.95, 2.23, 12.61], [-1.95, 4.58, 12.61], [0.0, 2.54, 12.61], [-0.0, 0.02, 14.56], [1.95, 2.54, 14.56], [1.95, 2.23, 16.5], [-1.95, 4.58, 16.5], [0.0, 2.54, 16.5], [-0.0, 0.02, 18.45], [1.95, 2.54, 18.45], [1.95, 2.22, 20.38], [-1.95, 4.59, 20.38], [0.0, 2.55, 20.37], [3.83, 4.19, 22.44], [1.92, 2.53, 22.34], [1.93, 2.16, 24.2], [-1.95, 4.53, 24.19], [0.03, 2.51, 24.33], [0.01, 3.96, 6.83], [-1.95, 2.58, 6.82], [-1.94, 2.21, 8.67], [1.94, 4.57, 8.68], [-0.0, 6.71, 8.7], [0.01, 4.12, 10.7], [-1.95, 2.56, 10.67], [-1.95, 2.23, 12.61], [1.95, 4.58, 12.61], [-0.0, 6.68, 12.61], [-0.0, 4.15, 14.56], [-1.95, 2.54, 14.56], [-1.95, 2.23, 16.5], [1.95, 4.58, 16.5], [-0.0, 6.68, 16.5], [-0.0, 4.15, 18.45], [-1.95, 2.54, 18.45], [-1.94, 2.24, 20.38], [1.95, 4.6, 20.39], [-0.0, 6.68, 20.4], [0.04, 4.19, 22.46], [-1.91, 2.51, 22.34], [-1.98, 2.32, 24.18], [1.96, 4.64, 24.25], [-0.01, 6.62, 24.23], [-1.95, 4.46, 46.94], [-0.25, 0.58, 46.86], [0.26, 4.21, 46.86], [0.0, 6.53, 45.5], [0.0, 2.4, 45.32], [-1.84, 2.41, 43.8], [1.84, 2.39, 43.81], [1.95, 4.47, 42.6], [-1.95, 4.47, 42.61], [-0.0, 4.63, 41.23], [0.0, 0.16, 41.23], [0.0, 2.4, 39.79], [0.0, 6.53, 39.75], [2.09, 2.4, 38.19], [-2.08, 2.4, 38.2], [-1.95, 4.47, 36.98], [1.95, 4.47, 36.98], [-0.0, 0.5, 35.6], [0.0, 4.3, 35.6], [0.0, 6.53, 34.16], [0.0, 2.4, 34.12], [-1.81, 2.4, 32.57], [1.82, 2.4, 32.57], [1.94, 4.47, 31.37], [-1.94, 4.47, 31.35], [0.01, 4.66, 29.98], [-0.01, 0.13, 30.0], [-0.01, 2.37, 28.65], [0.01, 6.54, 28.46], [2.03, 2.35, 27.02], [-2.02, 2.6, 27.01], [1.97, 4.52, 26.23]], "relaxed_positions_A": [[0.01, 8.09, 6.83], [1.95, 2.58, 6.82], [1.95, 2.21, 8.67], [-1.95, 4.57, 8.68], [-0.0, 2.58, 8.7], [0.01, 8.25, 10.7], [1.94, 2.56, 10.67], [1.95, 2.23, 12.61], [-1.95, 4.58, 12.61], [0.0, 2.54, 12.61], [0.0, 0.02, 14.56], [1.95, 2.54, 14.56], [1.95, 2.23, 16.5], [-1.95, 4.58, 16.5], [0.0, 2.54, 16.5], [0.0, 0.02, 18.45], [1.95, 2.54, 18.45], [1.94, 2.22, 20.37], [-1.95, 4.58, 20.4], [0.0, 2.54, 20.38], [3.83, 4.2, 22.43], [1.92, 2.53, 22.35], [1.91, 2.18, 24.19], [-1.96, 4.54, 24.18], [0.03, 2.51, 24.35], [0.01, 3.96, 6.83], [-1.95, 2.58, 6.82], [-1.94, 2.21, 8.67], [1.94, 4.57, 8.68], [-0.0, 6.71, 8.7], [0.01, 4.12, 10.7], [-1.95, 2.56, 10.67], [-1.95, 2.23, 12.61], [1.95, 4.58, 12.61], [0.0, 6.68, 12.61], [0.0, 4.15, 14.56], [-1.95, 2.54, 14.56], [-1.95, 2.23, 16.5], [1.95, 4.58, 16.5], [0.0, 6.68, 16.5], [0.0, 4.15, 18.45], [-1.95, 2.54, 18.45], [-1.95, 2.23, 20.37], [1.95, 4.59, 20.39], [-0.0, 6.68, 20.41], [0.01, 4.2, 22.45], [-1.9, 2.51, 22.34], [-2.0, 2.33, 24.18], [1.97, 4.63, 24.26], [-0.0, 6.62, 24.24], [-1.93, 4.49, 46.97], [-0.24, 0.61, 46.9], [0.27, 4.24, 46.89], [0.02, 6.56, 45.54], [0.01, 2.43, 45.35], [-1.83, 2.44, 43.84], [1.86, 2.42, 43.84], [1.96, 4.5, 42.64], [-1.94, 4.5, 42.64], [0.01, 4.66, 41.26], [0.01, 0.19, 41.26], [0.02, 2.43, 39.82], [0.01, 6.56, 39.78], [2.1, 2.43, 38.23], [-2.07, 2.43, 38.23], [-1.94, 4.5, 37.01], [1.96, 4.5, 37.02], [0.01, 0.53, 35.64], [0.01, 4.32, 35.64], [0.02, 6.56, 34.2], [0.01, 2.43, 34.16], [-1.8, 2.43, 32.6], [1.83, 2.43, 32.6], [1.95, 4.5, 31.4], [-1.93, 4.5, 31.39], [0.02, 4.69, 30.03], [0.01, 0.15, 30.04], [0.01, 2.41, 28.69], [0.02, 6.56, 28.5], [2.05, 2.37, 27.04], [-2.01, 2.59, 27.04], [1.98, 4.53, 26.2]], "largest_force_eV_per_A": 0.062}, "notes_on_the_results": {"known_limit": "Our DFT code often warns that a k-mesh, which is shifted off Γ, lacks the crystal's symmetry. For 107 bulk crystals with that warning, the HSE06 gaps were within 0.1 eV of VASP's. Its effect on the slabs is untested. ", "warnings": ["Cu₂CdGeSe₄'s bare levels, and so the dipole, are those of its partly filled plane, and may be far from a real surface's. So may the line-up, where the crystals hardly bond."]}, "run_times": ["structure search with the learned potential PET-MAD and D3 (82 atoms): 182 s on 16 vCPUs (AMD EPYC).", "r²SCAN+rVV10 potentials and edges of a bulk crystal in our DFT code, 2 runs (5 to 8 atoms): 4 to 15 s each on 16 vCPUs (AMD EPYC).", "HSE06 band edges of a bulk crystal in our DFT code, 2 runs (5 to 8 atoms): 10 to 19 s each on 16 vCPUs (AMD EPYC).", "r²SCAN+rVV10 relaxation of a slab in our DFT code, 5 runs (32 to 82 atoms): 47 to 535 s each on 16 vCPUs (Intel Xeon).", "r²SCAN+rVV10 single point of a slab in our DFT code, 5 runs (32 to 82 atoms): 26 to 160 s each on 16 vCPUs (Intel Xeon)."]}